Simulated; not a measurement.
{"formula": "ScNi4Ga", "space_group": "Cmmm", "property": "orbital make-up of the electronic states", "method": {"name": "r²SCAN, with Löwdin's projections of the states", "program": "our DFT code", "known_error": "In our tests on 61 crystals, our DFT code and VASP agreed within 0.05 eV on a centre and 1 point on a share nine times in ten, but another choice of orbitals often changes a share by 10 to 60% of itself, and typically moves a centre by 0.1 eV, or by 0.3 for an early metal's d and 0.7 for a metal's p."}, "notes": ["Our DFT code projects the states on free atoms' orbitals, made orthogonal by Löwdin's method, and our own script averages over energy, so counts and shares are approximate.", "A shell's centre is the mean energy of the middle 80% of its filled states, over all its element's atoms, and its marks are the means around their 10% and 90% points. Its count includes its share of the bonds, so a formally empty shell has one too.", "Energies are from the Fermi level, and states are counted down to −12 eV, or −17 for Sc 3d, Ga 4s and Ga 4p. A shell may have gaps between its marks, so its centre is a mean and needn't be a level. Weight in a distant band can pull a mark far out, and the centre too.", "Densities of states are of both spins, and are converged to about 5%, except beside narrow peaks and in dips. Those at the Fermi level are averaged over about 0.1 eV, so beside a steep edge they take in its tail.", "The rest of the states lies in shells that aren't named, such as most elements' outer s, or in no orbital, as between the atoms. Most metals' empty p shells aren't projected on, so their neighbours' counts and shares take in part of that weight.", "The d shell of Sc is wide enough to take in part of the neighbours' states, so its weight in the filled states and at the Fermi level can be too high."], "caution": "The crystal's structure or ground state is in some doubt; see the notes after the results.", "values": {"filled_shells": {"Sc 3d": {"electrons_per_atom": 1.8, "centre_eV": -2.37, "lower_mark_eV": -5.1, "upper_mark_eV": -0.5}, "Ni 3d": {"electrons_per_atom": 8.9, "centre_eV": -1.97, "lower_mark_eV": -3.6, "upper_mark_eV": -0.7}, "Ga 4s": {"electrons_per_atom": 1.3, "centre_eV": -7.62, "lower_mark_eV": -9.3, "upper_mark_eV": -3.1}, "Ga 4p": {"electrons_per_atom": 2.7, "centre_eV": -3.88, "lower_mark_eV": -6.1, "upper_mark_eV": -1.3}}, "states_at_the_fermi_level_per_eV_per_atom": 0.54, "mean_states_per_eV_per_atom_in_ranges_from_the_fermi_level": {"−1.5 to 0 eV": 1.68, "−0.3 to 0 eV": 0.58, "0 to 0.3 eV": 0.61, "0 to 1.5 eV": 0.61}, "shares_at_the_fermi_level_percent": {"Ni 3d": 63, "Sc 3d": 14, "Ga 4p": 7, "Ga 4s": 1, "the rest": 14}, "states_at_the_fermi_level_per_eV_per_atom_of_its_element": {"Sc 3d": 0.46, "Ni 3d": 0.51, "Ga 4s": 0.048, "Ga 4p": 0.23}}, "structure": {"cell": {"a": 4.797, "b": 8.172, "c": 3.98}, "sites": [["Sc", "2a", 0, 0, 0], ["Ni", "4f", 0.25, 0.25, 0.5], ["Ni", "4i", 0, 0.3289, 0], ["Ga", "2c", 0.5, 0, 0.5]], "relaxed_in": "r²SCAN", "starting_structure": "a guess, made by putting other elements into another crystal's structure, and relaxing or resizing it with learned potentials"}, "ground_state": {"method": "r²SCAN", "program": "our DFT code", "energy_above_hull_meV_per_atom": 0, "magnetic_order": "none"}, "notes_on_the_results": {"notes": ["Within 1.5 eV of the Fermi level the density of states, per eV and atom and averaged over about 0.1 eV, is highest (3.57) at −0.90 eV. It stays above half of that from −1.23 to −0.68 eV. Within 1.5 eV of the Fermi level it is lowest (0.38) at the upper end of that range.", "The remaining notes are on the crystal's structure and ground state.", "Learned potentials relaxed some other structures of this formula and put them higher, and DFT didn't calculate them, so one may still be lower."]}, "run_times": {"this_property": ["Our DFT code, r²SCAN single point with density of states (6 atoms, 9×9×9 k-mesh, 4,352-point k-mesh for the density of states): 13 s on 16 vCPUs (AMD EPYC)."]}}